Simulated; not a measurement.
{"title": "Diffusion of Au through ordered TiAlN₂, as an interstitial", "series": ["Au in conducting nitrides, between the sites", "Guests in ordered TiAlN₂, between the sites"], "method": "Plane-wave PAW DFT in our DFT code, in a neutral periodic cell of the ideal crystal, of fixed size, at 0 K, with no zero-point energy or spin–orbit coupling. The learned potential PET-OMat-S 1.0 proposed starting structures, and gives none of the values. r²SCAN relaxed them with quicker settings: a 2×2×2 k-mesh, a smearing of 0.2 eV, coarser grids, larger cores for a host's late metals, and plane waves that fade out around 390 eV. r²SCAN's energies are single points at those structures, on a 6×6×6 mesh (interpolated from a coarser one) with that cutoff at 510 eV and a search for lower electronic and magnetic states, and are extrapolated from a smearing of 0.1 eV to none. PBEsol, RPBE and optB86b-vdW gave single points on the coarse mesh, with spin only where r²SCAN has moments and with those structures stretched to each one's own lattice, and take r²SCAN's correction for the mesh.", "search": "The potential found 20 forms and tried 71 paths between them. r²SCAN then made 19 relaxations, screened the saddles that could matter by single points, and made 4 climbing-image elastic bands, from bent starts. No saddle's vibrations were calculated. The search lets the guest push out a host atom that stays near, but adds no other defect to the ideal crystal. This is diffusion through the perfect lattice, while in a real film grain boundaries are often much faster.", "definitions": "The migration barrier is the highest saddle of the lowest path found on which the guest can travel without end, over the defect's lowest form. The highest saddle over the guest's own element is the solution energy plus the barrier. The guest comes from face-centred cubic Au. A relaxation volume is by how much the defect would swell the crystal at a fixed shape (which the bulk modulus also assumes), and directions are on the conventional cell's three axes.", "known_errors": "Interstitials' barriers in compounds haven't been checked against measurements. In tests, a final mesh 1.6 times as dense moved 9 barriers by 0.01 eV on average (0.4% of their size, and 0.03 eV at most), and 21 vacancies' formation energies by 0.03 eV on average (1.4% of their size, and 0.13 eV at most). Cells of twice the size moved 14 barriers by 0.09 eV on average (3.0% of their size, and 0.39 eV at most), and 12 vacancies' formation energies by 0.07 eV on average (2.3% of their size, and 0.29 eV at most). VASP in our DFT code's place moved 7 barriers by 0.01 eV on average (0.3% of their size, and 0.02 eV at most), and 4 vacancies' formation energies by 0.01 eV on average (0.3% of their size, and 0.02 eV at most). The search can miss a lower path or form. Of 53 routes that a test searched again, twice as hard and with other potentials, 4 ended with a saddle or a resting form over 0.1 eV lower, and 2 with one that much higher, by up to 23% of the barrier. ", "host": {"name": "ordered TiAlN₂", "structure": "rock salt with its two metals in the γ-LiFeO₂ order, as a model of the random alloy", "space_group": "I4_1/amd (141)", "r²SCAN lattice constants, Å": [4.155, 4.155, 8.316], "r²SCAN bulk modulus, GPa": 278, "supercell": "128 sites, at least 11.75 Å from their images", "formation energy, eV per atom": {"r²SCAN": -1.56, "PBEsol": -1.51, "RPBE": -1.14, "optB86b-vdW": -1.54}, "r²SCAN mean Bader charges, e": {"Ti": 1.85, "Al": 2.54, "N": -2.19}}, "values": {"migration barrier, eV": {"r²SCAN": 1.79, "PBEsol": 1.71, "RPBE": 1.65, "optB86b-vdW": 1.73}, "solution energy, eV": {"r²SCAN": 12.13, "PBEsol": 11.69, "RPBE": 11.13, "optB86b-vdW": 11.61}, "highest saddle over the guest's own element, eV": {"r²SCAN": 13.92, "PBEsol": 13.4, "RPBE": 12.78, "optB86b-vdW": 13.34}, "directions": "That barrier is for travel along [1 0 0] or any equivalent.", "migration barrier in all three dimensions, eV": {"r²SCAN": 2.16, "PBEsol": 1.98, "RPBE": 1.96, "optB86b-vdW": 2.02}, "agreement": "r²SCAN, PBEsol, RPBE and optB86b-vdW put the migration barrier from 1.65 to 1.79 eV, a spread of 8% of r²SCAN's value."}, "rates": {"about": "Each is log₁₀ of a rate in s⁻¹, as ν exp(−E/kT) with that functional's energy. ν is 3.2 THz, the frequency in a sine-shaped well of the limiting hop's r²SCAN height, length and mass. That leaves out the entropy and the number of equivalent hops, which can add two or more decades, and an error of 0.1 eV is 0.75 decades at 400 °C.", "one interstitial's passages over the highest saddle": {"100 °C": {"r²SCAN": -11.6, "PBEsol": -10.6, "RPBE": -9.8, "optB86b-vdW": -10.9}, "400 °C": {"r²SCAN": -0.9, "PBEsol": -0.3, "RPBE": 0.2, "optB86b-vdW": -0.5}, "800 °C": {"r²SCAN": 4.1, "PBEsol": 4.5, "RPBE": 4.8, "optB86b-vdW": 4.4}}}, "the lowest form, in r²SCAN": {"form": "The guest lies off the sites, 1.47 Å from the nearest.", "guest's nearest atoms' distances, Å": {"N": [1.96, 1.96, 2.38, 2.39], "Al": [2.22, 2.22], "Ti": [2.44, 2.44]}, "guest's Bader charge, e": -0.41, "guest's Bader volume, Å³": 15.7, "guest's moment, μB": 0.0, "relaxation volume, Å³": 30.5, "atoms around the guest (x y z from it, Å)": "N 1.43 -0.43 -1.27; N -1.43 -0.43 1.27; Al -1.51 -0.76 -1.44; Al 1.51 -0.76 1.44; N -1.08 1.76 -1.19; N 1.08 1.76 1.19; Ti 1.16 1.78 -1.21; Ti -1.16 1.78 1.21; Ti 1.06 -2.47 -1.04; Ti -1.06 -2.47 1.04; N -1.09 -2.57 -1.19; N 1.09 -2.57 1.20; N -1.05 -0.43 -3.14; N 1.05 -0.43 3.14; N -3.23 -0.44 -0.95; N 3.23 -0.44 0.95; Ti 1.08 -0.43 -3.21; Ti -1.08 -0.43 3.21; Al -3.26 -0.43 1.06; Al 3.26 -0.43 -1.05"}, "the highest saddle, in r²SCAN": {"on a hop in which": "the guest moves 2.08 Å", "guest's nearest atoms' distances, Å": {"N": [1.89, 1.97], "Al": [2.13], "Ti": [2.25]}, "guest's Bader charge, e": -0.17, "guest's Bader volume, Å³": 14.6, "guest's moment, μB": 0.0, "relaxation volume, Å³": 31.3, "atoms around the guest (x y z from it, Å)": "N 1.38 0.00 1.29; N -1.30 0.00 -1.47; Al -1.70 0.00 1.28; Ti 1.34 0.00 -1.82; Ti 1.02 2.12 0.92; Ti 1.02 -2.12 0.92; N -1.21 2.12 0.75; N -1.21 -2.12 0.75; N 1.00 2.05 -1.45; N 1.00 -2.05 -1.45; Al -1.18 2.08 -1.30; Al -1.18 -2.08 -1.30; N -1.13 0.00 2.95; Al 0.96 0.00 3.05; Al 3.16 0.00 0.85; N 3.14 0.00 -1.17"}, "path": {"about": "Energies here are r²SCAN's with the quicker settings, over form A, which is the lowest with the final ones. These hops can be repeated without end, and each round advances the guest by 2.08 Å along [1 0 0] on average.", "forms": {"A": {"energy, eV": 0.0, "form": "The guest lies off the sites, 1.47 Å from the nearest."}}, "hops": [{"from": "A", "to": "A", "in which": "the guest moves 2.08 Å", "top, eV": 1.79}]}, "run_times": ["r²SCAN relaxation of the perfect supercell, in our DFT code (128 atoms): 61 s on 16 vCPUs (AMD EPYC).", "r²SCAN single points at the full cutoff, on the fine mesh with a search for lower electronic states, and on the coarse mesh, in our DFT code, 4 runs (128 to 129 atoms): 960 to 2,403 s each on 16 vCPUs (AMD EPYC, AMD EPYC 9755).", "single points in PBEsol, RPBE, optB86b-vdW, in our DFT code, 2 runs (128 to 129 atoms): 77 to 893 s each on 8 vCPUs (AMD EPYC, Intel Xeon).", "relaxations of a reference crystal or molecule in each functional, in our DFT code, 10 runs (1 to 8 atoms): 6 to 107 s each on 8 vCPUs (AMD EPYC, Intel Xeon).", "a search for forms and paths with the learned potential PET-OMat-S 1.0, which only proposes structures, 2 runs (129 atoms): 985 to 1,609 s each on 8 vCPUs (AMD EPYC).", "a stretch of the search for the lowest path, which is many r²SCAN relaxations and elastic bands, in our DFT code (129 atoms): 1,179 s on 16 vCPUs (AMD EPYC)."]}